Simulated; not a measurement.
{"series": "In clusters on hydroxylated α-Al₂O₃(0001), with 15.3 bridging OH per nm²", "what_changes": "the number of atoms", "about": "These values are gathered from the members' own records, and the series may have further members that aren't given here. A pair of members is compared in the methods that have both. The methods disagree on it if two put it in opposite orders, each by more than any stated margin, and it's otherwise too close to tell if one is within that margin. Signs are counted likewise. A percentage is null where the mean size is within the margin. Agreement between methods doesn't show that they're right.", "quantities": [{"quantity": "binding of the last atom, against a lone adatom, in eV", "methods_and_checks": ["Slab DFT in our DFT code, on the lowest flat and heaped clusters that a search with learned potentials and DFT found. Each semilocal method relaxed those, and any hybrid's or VASP's values are single points. A positive binding is a gain. One that breaks or much stretches a bond of the slab counts as reacted, and is used only where no other was found, or where most clusters react. A cluster is heaped if an atom sits on top of others, or stands over 1.2 Å above one and clearly further from the slab, so an upright one counts. Any other is called flat, and can be tilted, puckered or even three-dimensional. Either may be a saddle. This method missed our own marks against measurements. In r²SCAN+rVV10, dimers' binding on metals had a median error of 47% (0.09 eV; always guessing the measured median gives 34%), too strong in 6 of 14, with the right sign in 10 of 11 changes over 0.1 eV. Lone atoms' binding, nearly all on metals, had a median error of 26% (0.53 eV; always guessing the measured median gives 15%), too strong in 21 of 26, with the right sign in 48 of 62 changes over 0.1 eV. Whether the flat cluster of six is the lower gave the observed wetting in 50 of 59 pairs, and wrongly said 'wets' in 9 and 'does not wet' in 0, while guessing that metals alone are wetted gets 50. No nitride, silica or passivated face was among these. The search can miss a form's lowest cluster, and the slab, its mesh or a sheet's cell can be too small. A search of twice the effort from another seed, on 25 random pairs whose surface mostly stays intact, ended over 0.1 eV lower for 8 of 129 structures and as much higher for 1 (by at most 1.2 eV, or 11% of that one's binding against free atoms). It found 6 forms that the first hadn't, and missed 3. With a denser mesh (and a metal one layer thicker) or a wider sheet, the binding per atom of 12 clusters of four against free atoms moved by at most 0.09 eV (2%). Heaped less flat moved by at most 0.11 eV (10% of its mean size), but for one case whose new search missed the lowest heap, by 2.0 eV."], "members": [{"member": "2 atoms", "r²SCAN+rVV10": 0.64, "PBEsol": 0.7, "rev-vdW-DF2": 0.61, "HSE06+D3(BJ)": 0.54}, {"member": "3 atoms", "r²SCAN+rVV10": 0.86, "PBEsol": 1.07, "rev-vdW-DF2": 0.87}, {"member": "4 atoms", "r²SCAN+rVV10": 1.39, "PBEsol": 1.59, "rev-vdW-DF2": 1.43}, {"member": "5 atoms", "note": "Its flat form's atoms differ in height by 0.8 Å, so that form isn't a level layer.", "r²SCAN+rVV10": 0.92, "PBEsol": 1.13, "rev-vdW-DF2": 0.81}, {"member": "6 atoms", "note": "Its flat form's atoms differ in height by 1.1 Å, so that form isn't a level layer.", "r²SCAN+rVV10": 1.35, "PBEsol": 1.69, "rev-vdW-DF2": 1.38}], "agreement": {"margin": 0.05, "all methods": {"on_each_member's_sign": {"agree": 5, "disagree": 0}, "on_each_pair's_order": {"agree": 8, "disagree": 1, "too_close_to_tell": 1}}, "PBEsol against r²SCAN+rVV10": {"on_each_member's_sign": {"agree": 5, "disagree": 0}, "on_each_pair's_order": {"agree": 9, "disagree": 0, "too_close_to_tell": 1}, "mean_difference": 0.204, "mean_absolute_difference_as_percent_of_the_mean_size": 19.8, "mean_absolute_difference_in_changes_between_members_as_percent_of_their_mean_size": 28.6}, "rev-vdW-DF2 against r²SCAN+rVV10": {"on_each_member's_sign": {"agree": 5, "disagree": 0}, "on_each_pair's_order": {"agree": 8, "disagree": 1, "too_close_to_tell": 1}, "mean_difference": -0.012, "mean_absolute_difference_as_percent_of_the_mean_size": 4.3, "mean_absolute_difference_in_changes_between_members_as_percent_of_their_mean_size": 18.1}}}, {"quantity": "heaped less flat, for the whole cluster (positive if flat is lower), in eV", "methods_and_checks": ["Slab DFT in our DFT code, on the lowest flat and heaped clusters that a search with learned potentials and DFT found. Each semilocal method relaxed those, and any hybrid's or VASP's values are single points. A positive binding is a gain. One that breaks or much stretches a bond of the slab counts as reacted, and is used only where no other was found, or where most clusters react. A cluster is heaped if an atom sits on top of others, or stands over 1.2 Å above one and clearly further from the slab, so an upright one counts. Any other is called flat, and can be tilted, puckered or even three-dimensional. Either may be a saddle. This method missed our own marks against measurements. In r²SCAN+rVV10, dimers' binding on metals had a median error of 47% (0.09 eV; always guessing the measured median gives 34%), too strong in 6 of 14, with the right sign in 10 of 11 changes over 0.1 eV. Lone atoms' binding, nearly all on metals, had a median error of 26% (0.53 eV; always guessing the measured median gives 15%), too strong in 21 of 26, with the right sign in 48 of 62 changes over 0.1 eV. Whether the flat cluster of six is the lower gave the observed wetting in 50 of 59 pairs, and wrongly said 'wets' in 9 and 'does not wet' in 0, while guessing that metals alone are wetted gets 50. No nitride, silica or passivated face was among these. The search can miss a form's lowest cluster, and the slab, its mesh or a sheet's cell can be too small. A search of twice the effort from another seed, on 25 random pairs whose surface mostly stays intact, ended over 0.1 eV lower for 8 of 129 structures and as much higher for 1 (by at most 1.2 eV, or 11% of that one's binding against free atoms). It found 6 forms that the first hadn't, and missed 3. With a denser mesh (and a metal one layer thicker) or a wider sheet, the binding per atom of 12 clusters of four against free atoms moved by at most 0.09 eV (2%). Heaped less flat moved by at most 0.11 eV (10% of its mean size), but for one case whose new search missed the lowest heap, by 2.0 eV."], "members": [{"member": "3 atoms", "r²SCAN+rVV10": 0.07, "PBEsol": -0.02, "rev-vdW-DF2": 0.09}, {"member": "4 atoms", "r²SCAN+rVV10": 0.46, "PBEsol": 0.35, "rev-vdW-DF2": 0.42, "HSE06+D3(BJ)": 0.47}, {"member": "5 atoms", "note": "Its flat form's atoms differ in height by 0.8 Å, so that form isn't a level layer.", "r²SCAN+rVV10": -0.14, "PBEsol": -0.23, "rev-vdW-DF2": -0.05}, {"member": "6 atoms", "note": "Its flat form's atoms differ in height by 1.1 Å, so that form isn't a level layer.", "r²SCAN+rVV10": -0.05, "PBEsol": -0.21, "rev-vdW-DF2": -0.02, "HSE06+D3(BJ)": 0.04}], "agreement": {"margin": 0.05, "all methods": {"on_each_member's_sign": {"agree": 1, "disagree": 0, "too_close_to_tell": 3}, "on_each_pair's_order": {"agree": 5, "disagree": 0, "too_close_to_tell": 1}}, "PBEsol against r²SCAN+rVV10": {"on_each_member's_sign": {"agree": 2, "disagree": 0, "too_close_to_tell": 2}, "on_each_pair's_order": {"agree": 5, "disagree": 0, "too_close_to_tell": 1}, "mean_difference": -0.113, "mean_absolute_difference_as_percent_of_the_mean_size": 62.5, "mean_absolute_difference_in_changes_between_members_as_percent_of_their_mean_size": 12.0}, "rev-vdW-DF2 against r²SCAN+rVV10": {"on_each_member's_sign": {"agree": 2, "disagree": 0, "too_close_to_tell": 2}, "on_each_pair's_order": {"agree": 5, "disagree": 0, "too_close_to_tell": 1}, "mean_difference": 0.025, "mean_absolute_difference_as_percent_of_the_mean_size": 25.0, "mean_absolute_difference_in_changes_between_members_as_percent_of_their_mean_size": 20.8}, "HSE06+D3(BJ) against r²SCAN+rVV10": {"on_each_member's_sign": {"agree": 1, "disagree": 0, "too_close_to_tell": 1}, "on_each_pair's_order": {"agree": 1, "disagree": 0}, "mean_difference": 0.05, "mean_absolute_difference_as_percent_of_the_mean_size": 19.6, "mean_absolute_difference_in_changes_between_members_as_percent_of_their_mean_size": 15.7}}}]}